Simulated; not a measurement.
{"material": "Pm-3n Nb₃Te(110) on F-43m TiCoSb(110)", "family": "metals on semiconductors and insulators", "design": {"substrate": "TiCoSb", "film": "Nb3Te", "fit": 1}, "method": "One abrupt interface between two stoichiometric slabs in vacuum, at 0 K, with the film strained to the substrate. Indices are on the axes of each space group's standard setting. Each crystal was relaxed beforehand in r²SCAN+rVV10 in VASP. The learned potential PET-MAD ranked its faces and endings, and with D3 chose the arrangement, and but for magnetic metals and some other magnets set the film's thinning and inner displacements and each slab's far face, which DFT holds as they are. r²SCAN+rVV10 in our DFT code (PAW, 480 eV, dipole correction) relaxed up to 6 Å on each side of the interface, and the same atoms of each slab alone, for up to three pairs of endings. The values are those of the pair with the highest work of separation less the cost of its two cuts, which is the potential's less what the bare slabs gain in DFT. Band edges are those of the unstrained bulk crystals in HSE06, plus any spin–orbit shift from r²SCAN in VASP, lined up by the atoms' potentials in each slab's middle, and followed to the interface along any field there.", "check_against_measurements": {"summary": "The barriers were compared with published measurements on 249 pairs, whatever face was measured and with a pair's two barriers related by its measured gap, and were 0.45 eV off for electrons and 0.53 for holes (root mean square), with the largest misses on wide gaps. Their differences between two substrates under one metal beat predicting none, though for electrons only narrowly without the gaps of over 5 eV, but those between two metals on one substrate didn't: they were 0.44 eV off against 0.38, though 70% of those measured at 0.2 eV or more had the right sign. The works were compared with those of 62 pairs, mostly from liquid drops on ceramics or glass and then raised by 28% (the median by which the solid metals' calculated surface energies exceed their liquids' measured surface tensions), and were 0.76 J/m² too high on average, most of all on nitrides, SiC and diamond, and their differences were worse than predicting none (1.04 against 0.54 J/m²). The dipole is unchecked. Where two metals' barriers were calculated to differ by 0.65 eV or more, the measured difference was typically a third of that, so a ranking of metals is the calculation's, and may not hold in real contacts. The 25 electron barriers that were calculated at 0.6 eV or less, with 1.5 eV or more for holes, were 0.5 eV too low on average. About a fifth of the library was added after this comparison: most of its magnets, ordered alloys and semimetals, every crystal of over 24 atoms, and those with Pr, Nd or a noble gas. Eleven electron barriers with those metals, seven of them Cr's, were then 0.77 eV off, or 0.43 without Cr on BN, which was 2.2 eV too low. Three more were stopped unfinished.", "properties": {"electron barrier": {"bar": "missed, with an error in a change of substrate of 0.63 eV, against a bar of 0.40 and 1.31 for predicting no change", "least_change_taken_as_resolved": "0.65 eV"}, "hole barrier": {"bar": "missed, with an error in a change of substrate of 0.80 eV, against a bar of 0.40 and 1.71 for predicting no change", "least_change_taken_as_resolved": "0.8 eV"}}, "failed": {"a barrier's change between two metals on one substrate": "an error of 0.44 eV, against a bar of 0.40 and 0.38 for predicting no change", "work of separation": "an error in a change of 1.04 J/m², against a bar of 0.45 and 0.54 for predicting no change"}}, "known_limit": "Against measurements of liquid metals on crystals with a gap, this method's works of separation did worse than predicting no change. They are those of ideal, clean faces, and can be many times the measured ones, above all on diamond, SiC and nitrides. Our DFT code often warns that a k-mesh, which is shifted off Γ, lacks the crystal's symmetry. For 107 bulk crystals with that warning, the HSE06 gaps were within 0.1 eV of VASP's. Its effect on the slabs is untested.", "warnings": ["Nothing tests how far the two crystals would react in time, or whether this interface could be grown. Other faces, endings or oxygen contents can give very different values."], "caution": "Some of these results are doubtful; see the notes after them.", "substrate": {"formula": "TiCoSb", "space_group": "F-43m", "lattice_lengths_A": [5.84, 5.84, 5.84], "face": "(110)", "cells_in_the_ending": 1, "outer_planes_before_relaxing": "TiCoSb, TiCoSb at 2.1 Å", "on_the_relaxed_bare_face": "each element's outermost atom lies at a depth of 0.0 Å for Sb, 0.4 Å for Ti and 0.4 Å for Co", "hse06_gap_eV": 1.4, "r2scan_rvv10_gap_without_spin_orbit_coupling_eV": 1.21, "spin_orbit_coupling_included": true, "bare_ionisation_energy_eV": 4.84, "bare_electron_affinity_eV": 3.44}, "film": {"formula": "Nb3Te", "space_group": "Pm-3n", "lattice_lengths_A": [5.254, 5.254, 5.254], "face": "(110)", "cells_in_the_ending": 1, "outer_planes_before_relaxing": "Nb₂, Nb₂ at 0.9 Å, Nb₂ at 1.9 Å, Te₂ at 2.8 Å", "on_the_relaxed_bare_face": "each element's outermost atom lies at a depth of 0.0 Å for Nb and 2.7 Å for Te", "note": "The lattice lengths are the unstrained crystal's, and the bare levels the strained film's.", "bare_work_function_eV": 3.69}, "fit": "2 cells of Nb₃Te(110) on 3 of TiCoSb(110), with [1-10] along [1-1-2], in 72.3 Å² and 163 atoms; the film is strained by −3.7% and −3.7% in the plane and +3.0% along its normal", "values": {"electron_barrier_eV": 0.54, "hole_barrier_eV": 0.86, "work_of_separation_J_per_m2": 3.61, "shortest_distance_across_A": 2.42, "interface_dipole_eV": -0.29}, "standard_errors": {}, "definitions": {"electron_barrier_eV": "The substrate's conduction edge less the Fermi level.", "hole_barrier_eV": "The Fermi level less the substrate's valence edge.", "work_of_separation_J_per_m2": "The energy to part the interface into two relaxed slabs, with the film still strained.", "shortest_distance_across_A": "The shortest distance between an atom of the substrate and one of the film.", "interface_dipole_eV": "How far joining raises the film's levels against the substrate's, from where a common vacuum level puts them."}, "search": ["the learned potential PET-MAD, with D3's dispersion, relaxed 32 placings of 3 pairs of endings, and has a work of separation of 3.98 J/m² for this one", "TiCoSb ends, before relaxing and in one cell of its face, in TiCoSb, TiCoSb at 2.1 Å", "Nb₃Te ends, before relaxing and in one cell of its face, in Nb₂, Nb₂ at 0.9 Å, Nb₂ at 1.9 Å, Te₂ at 2.8 Å"], "other_endings": [], "bonding": "shortest distance across 2.42 Å (Nb–Co, the film's atom first); contacts within 1.17 times their covalent radii and 0.7 Å of both atoms' shortest: Nb–Co 11.1 per nm² at 2.42–3.08 Å, Nb–Sb 13.8 per nm² at 2.73–3.48 Å, Nb–Ti 12.4 per nm² at 2.76–3.64 Å", "structure": {"cell_A": [[4.129, 5.84, 0.0], [-8.258, 5.84, 0.0], [0.0, 0.0, 50.4]], "symbols": "Ti Co Sb Ti Co Sb Ti Co Sb Ti Co Sb Ti Co Sb Ti Co Sb Ti Co Sb Ti Co Sb Ti Co Sb Ti Co Sb Ti Co Sb Ti Co Sb Ti Co Sb Ti Co Sb Ti Co Sb Ti Co Sb Ti Co Sb Ti Co Sb Ti Co Sb Ti Co Sb Ti Co Sb Ti Co Sb Ti Co Sb Ti Co Sb Ti Co Sb Ti Co Sb Ti Co Sb Ti Co Sb Ti Co Sb Ti Co Sb Ti Co Sb Ti Co Sb Ti Co Sb Te Te Nb Nb Nb Nb Nb Nb Te Te Nb Nb Nb Nb Nb Nb Te Te Nb Nb Nb Nb Nb Nb Te Te Nb Nb Nb Nb Nb Nb Te Te Nb Nb Nb Nb Nb Nb Te Te Nb Nb Nb Nb Nb Nb Te Te Nb Nb Nb Nb Nb Nb Te Te Nb Nb Nb Nb Nb Nb", "substrate_atoms": 99, "positions_from_the_learned_potential_A": [[-4.13, 5.75, 7.11], [-2.07, 10.14, 7.14], [-4.13, 8.65, 6.8], [-2.06, 8.76, 8.96], [-4.13, 7.25, 9.03], [-2.07, 5.84, 9.07], [-4.13, 5.83, 11.1], [-2.07, 10.21, 11.11], [-4.13, 8.75, 11.06], [-2.06, 8.76, 13.14], [-4.13, 7.3, 13.14], [-2.06, 5.84, 13.14], [-4.13, 5.84, 15.2], [-6.19, 4.38, 15.2], [-4.13, 8.76, 15.2], [-2.06, 8.76, 17.27], [-4.13, 7.3, 17.27], [-2.06, 5.84, 17.27], [-4.13, 5.84, 19.33], [-6.19, 4.38, 19.33], [-4.13, 8.76, 19.33], [-2.06, 8.76, 21.4], [-4.13, 7.3, 21.4], [-2.06, 5.84, 21.4], [-4.15, 5.83, 23.47], [-2.08, 10.21, 23.46], [-4.11, 8.76, 23.43], [-2.11, 8.74, 25.57], [-4.15, 7.28, 25.48], [-2.0, 5.86, 25.45], [-4.14, 5.54, 27.21], [-2.25, 10.2, 27.75], [-4.14, 8.31, 27.93], [-4.13, 11.59, 7.11], [2.06, 4.3, 7.14], [-0.0, 2.81, 6.8], [-6.19, 8.76, 8.96], [-0.0, 1.41, 9.03], [-6.2, 5.84, 9.07], [-4.13, 11.67, 11.1], [2.06, 4.37, 11.11], [-0.0, 2.91, 11.06], [2.06, 2.92, 13.14], [0.0, 1.46, 13.14], [-6.19, 5.84, 13.14], [0.0, 0.0, 15.2], [2.06, 4.38, 15.2], [0.0, 2.92, 15.2], [2.06, 2.92, 17.27], [0.0, 1.46, 17.27], [-6.19, 5.84, 17.27], [0.0, 0.0, 19.33], [2.06, 4.38, 19.33], [-0.0, 2.92, 19.33], [2.06, 2.92, 21.4], [0.0, 1.46, 21.4], [-6.19, 5.84, 21.4], [-0.01, 0.01, 23.43], [2.08, 4.38, 23.47], [0.01, 2.95, 23.42], [-6.05, 8.76, 25.48], [-0.0, 1.46, 25.39], [-6.32, 5.79, 25.54], [-0.06, 0.28, 27.8], [2.29, 4.51, 27.68], [0.05, 3.08, 27.18], [-0.0, 5.75, 7.11], [-2.07, 4.3, 7.14], [-0.0, 8.65, 6.8], [-2.06, 2.92, 8.96], [-0.0, 7.25, 9.03], [2.06, 5.84, 9.07], [0.0, 5.83, 11.1], [-2.07, 4.37, 11.11], [-0.0, 8.75, 11.06], [-2.06, 2.92, 13.14], [0.0, 7.3, 13.14], [2.06, 5.84, 13.14], [-0.0, 5.84, 15.2], [-2.06, 4.38, 15.2], [-4.13, 2.92, 15.2], [-2.06, 2.92, 17.27], [0.0, 7.3, 17.27], [2.06, 5.84, 17.27], [-0.0, 5.84, 19.33], [-2.06, 4.38, 19.33], [-4.13, 2.92, 19.33], [-2.06, 2.92, 21.4], [0.0, 7.3, 21.4], [2.06, 5.84, 21.4], [0.03, 5.85, 23.45], [-2.07, 4.36, 23.42], [-0.03, 8.76, 23.45], [-2.13, 2.91, 25.43], [0.02, 7.31, 25.53], [2.1, 5.84, 25.55], [0.15, 5.8, 27.78], [-2.08, 4.41, 27.46], [-0.08, 8.64, 27.71], [0.05, 0.87, 43.6], [-0.02, 5.16, 43.6], [1.61, 7.47, 42.55], [2.55, 4.42, 42.55], [0.02, 3.02, 41.59], [-2.05, 4.48, 41.58], [0.54, 5.95, 40.76], [3.62, 5.93, 40.75], [2.09, 3.76, 39.74], [-2.05, 2.28, 39.74], [-0.49, 4.49, 38.79], [0.53, 1.55, 38.79], [2.08, 5.94, 37.85], [0.02, 7.4, 37.85], [-1.54, 3.01, 36.91], [1.57, 3.03, 36.91], [0.02, 0.83, 35.94], [0.02, 5.21, 35.94], [1.57, 7.41, 34.96], [2.59, 4.47, 34.96], [0.01, 3.01, 34.05], [-2.05, 4.48, 34.04], [0.52, 5.91, 33.11], [3.63, 5.93, 33.1], [2.06, 3.74, 32.15], [-2.05, 2.29, 32.15], [-0.51, 4.47, 31.13], [0.5, 1.51, 31.12], [2.06, 5.9, 30.23], [0.03, 7.37, 30.29], [-1.68, 2.92, 29.34], [1.57, 3.01, 29.42], [-4.08, 3.79, 43.6], [-4.14, 8.08, 43.6], [-2.52, 10.39, 42.55], [-1.58, 7.34, 42.55], [-4.11, 5.94, 41.59], [-6.18, 7.4, 41.58], [-3.59, 8.87, 40.76], [-0.51, 8.85, 40.75], [-2.04, 6.68, 39.74], [-6.18, 5.2, 39.74], [-4.62, 7.41, 38.79], [-3.6, 4.47, 38.79], [-2.05, 8.86, 37.85], [-4.11, 10.32, 37.85], [-5.66, 5.93, 36.91], [-2.56, 5.95, 36.91], [-4.11, 3.75, 35.94], [-4.11, 8.13, 35.94], [-2.56, 10.33, 34.96], [-1.54, 7.39, 34.96], [-4.11, 5.94, 34.03], [-6.18, 7.39, 34.03], [-3.6, 8.86, 33.1], [-0.48, 8.88, 33.09], [-2.04, 6.7, 32.15], [-6.17, 5.2, 32.13], [-4.59, 7.44, 31.14], [-3.58, 4.52, 31.15], [-2.01, 8.92, 30.11], [-4.13, 10.31, 30.18], [-5.7, 6.0, 29.39], [-2.45, 6.03, 29.35]], "relaxed_positions_A": [[-4.13, 5.75, 7.11], [-2.07, 10.14, 7.14], [-4.13, 8.65, 6.8], [-2.06, 8.76, 8.96], [-4.13, 7.25, 9.03], [-2.07, 5.84, 9.07], [-4.13, 5.83, 11.1], [-2.07, 10.21, 11.11], [-4.13, 8.75, 11.06], [-2.06, 8.76, 13.14], [-4.13, 7.3, 13.14], [-2.06, 5.84, 13.14], [-4.13, 5.84, 15.2], [-6.19, 4.38, 15.2], [-4.13, 8.76, 15.2], [-2.06, 8.76, 17.27], [-4.13, 7.3, 17.27], [-2.06, 5.84, 17.27], [-4.13, 5.84, 19.33], [-6.19, 4.38, 19.33], [-4.13, 8.76, 19.33], [-2.06, 8.76, 21.4], [-4.13, 7.3, 21.4], [-2.06, 5.84, 21.4], [-4.14, 5.84, 23.48], [-2.07, 10.22, 23.48], [-4.11, 8.77, 23.44], [-2.1, 8.77, 25.58], [-4.14, 7.27, 25.47], [-1.97, 5.88, 25.49], [-4.17, 5.49, 27.14], [-2.22, 10.21, 27.76], [-4.17, 8.32, 27.9], [-4.13, 11.59, 7.11], [2.06, 4.3, 7.14], [-0.0, 2.81, 6.8], [-6.19, 8.76, 8.96], [-0.0, 1.41, 9.03], [-6.2, 5.84, 9.07], [-4.13, 11.67, 11.1], [2.06, 4.37, 11.11], [-0.0, 2.91, 11.06], [2.06, 2.92, 13.14], [0.0, 1.46, 13.14], [-6.19, 5.84, 13.14], [0.0, 0.0, 15.2], [2.06, 4.38, 15.2], [0.0, 2.92, 15.2], [2.06, 2.92, 17.27], [0.0, 1.46, 17.27], [-6.19, 5.84, 17.27], [0.0, 0.0, 19.33], [2.06, 4.38, 19.33], [0.0, 2.92, 19.33], [2.06, 2.92, 21.4], [0.0, 1.46, 21.4], [-6.19, 5.84, 21.4], [-0.02, 0.02, 23.44], [2.08, 4.39, 23.48], [0.01, 2.95, 23.44], [-6.05, 8.78, 25.51], [-0.02, 1.48, 25.42], [-6.34, 5.84, 25.53], [-0.07, 0.29, 27.83], [2.33, 4.54, 27.73], [0.05, 3.09, 27.23], [-0.0, 5.75, 7.11], [-2.07, 4.3, 7.14], [-0.0, 8.65, 6.8], [-2.06, 2.92, 8.96], [-0.0, 7.25, 9.03], [2.06, 5.84, 9.07], [0.0, 5.83, 11.1], [-2.07, 4.37, 11.11], [-0.0, 8.75, 11.06], [-2.06, 2.92, 13.14], [0.0, 7.3, 13.14], [2.06, 5.84, 13.14], [0.0, 5.84, 15.2], [-2.06, 4.38, 15.2], [-4.13, 2.92, 15.2], [-2.06, 2.92, 17.27], [0.0, 7.3, 17.27], [2.06, 5.84, 17.27], [0.0, 5.84, 19.33], [-2.06, 4.38, 19.33], [-4.13, 2.92, 19.33], [-2.06, 2.92, 21.4], [0.0, 7.3, 21.4], [2.06, 5.84, 21.4], [0.03, 5.85, 23.46], [-2.07, 4.38, 23.45], [-0.02, 8.76, 23.46], [-2.15, 2.94, 25.49], [0.03, 7.36, 25.55], [2.09, 5.86, 25.58], [0.14, 5.81, 27.84], [-2.08, 4.46, 27.55], [-0.06, 8.65, 27.77], [0.06, 0.85, 43.69], [-0.01, 5.13, 43.68], [1.62, 7.44, 42.64], [2.56, 4.39, 42.64], [0.03, 2.99, 41.67], [-2.04, 4.45, 41.67], [0.55, 5.93, 40.84], [3.63, 5.9, 40.84], [2.09, 3.73, 39.82], [-2.04, 2.25, 39.82], [-0.49, 4.46, 38.87], [0.54, 1.52, 38.87], [2.09, 5.91, 37.94], [0.02, 7.37, 37.94], [-1.53, 2.98, 37.0], [1.58, 3.0, 37.0], [0.02, 0.8, 36.03], [0.03, 5.18, 36.03], [1.58, 7.38, 35.05], [2.6, 4.44, 35.05], [0.02, 2.98, 34.13], [-2.04, 4.45, 34.11], [0.52, 5.88, 33.15], [3.65, 5.91, 33.15], [2.07, 3.71, 32.21], [-2.04, 2.25, 32.22], [-0.52, 4.43, 31.15], [0.52, 1.49, 31.17], [2.07, 5.86, 30.28], [0.02, 7.36, 30.34], [-1.65, 2.81, 29.41], [1.58, 3.01, 29.48], [-4.07, 3.77, 43.69], [-4.14, 8.05, 43.68], [-2.51, 10.36, 42.64], [-1.57, 7.31, 42.64], [-4.1, 5.91, 41.67], [-6.17, 7.37, 41.67], [-3.58, 8.85, 40.84], [-0.5, 8.82, 40.84], [-2.03, 6.65, 39.82], [-6.17, 5.17, 39.82], [-4.61, 7.38, 38.87], [-3.59, 4.44, 38.87], [-2.04, 8.83, 37.94], [-4.11, 10.29, 37.94], [-5.66, 5.9, 37.0], [-2.55, 5.92, 37.0], [-4.1, 3.72, 36.03], [-4.1, 8.1, 36.03], [-2.55, 10.3, 35.05], [-1.53, 7.36, 35.05], [-4.11, 5.91, 34.11], [-6.17, 7.36, 34.11], [-3.61, 8.83, 33.16], [-0.47, 8.86, 33.14], [-2.04, 6.67, 32.21], [-6.17, 5.15, 32.16], [-4.62, 7.39, 31.23], [-3.56, 4.5, 31.18], [-2.01, 8.87, 30.11], [-4.11, 10.28, 30.19], [-5.64, 5.97, 29.43], [-2.54, 6.08, 29.4]], "largest_force_eV_per_A": 0.052}, "notes_on_the_results": {"warnings": ["The slab of TiCoSb carries a field, by which its levels are put 0.15 eV lower at the interface than in its middle. The values are less sure for that.", "Alone, the slab of TiCoSb has states deep in its gap, as a face that isn't fully reconstructed does. Its bare levels, the dipole and the work may therefore be far from a real surface's, and so may the line-up where the crystals hardly bond."]}, "run_times": ["structure search with the learned potential PET-MAD and D3 (163 atoms): 211 s on 16 vCPUs (AMD EPYC).", "r²SCAN+rVV10 potentials and edges of a bulk crystal in our DFT code (3 atoms): 10 s on 16 vCPUs (Intel Xeon).", "HSE06 band edges of a bulk crystal in our DFT code (3 atoms): 9 s on 16 vCPUs (AMD EPYC).", "r²SCAN+rVV10 relaxation of a slab in our DFT code, 3 runs (64 to 163 atoms): 74 to 630 s each on 16 vCPUs (Intel Xeon).", "r²SCAN+rVV10 single point of a slab in our DFT code (163 atoms): 502 s on 60 vCPUs (Intel Xeon).", "r²SCAN+rVV10 single point of a slab in our DFT code, 2 runs (64 to 99 atoms): 87 to 737 s each on 16 vCPUs (Intel Xeon)."]}